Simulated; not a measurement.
{"formula": "NiPtSn2", "space_group": "P-3m1", "property": "plasma frequency and Fermi velocity", "method": {"name": "r²SCAN", "program": "The DFT code and BoltzTraP2 26.3.1", "known_error": "In our tests on 28 metals, its plasma frequencies missed the measured ones by 13% in the median and were mostly too high, most of all in the magnets Fe and FeSn, at 1.7 and 2.6 times the measured."}, "notes": ["BoltzTraP2 interpolated the bands from 336 irreducible k-points. The sums over the Fermi surface are at 300 K, without spin–orbit coupling. The plasma frequency is Drude's, unscreened. All electrons are taken to have one mean free path λ, which isn't calculated. Correlations that make electrons heavier are left out."], "values": {"plasma_frequency_eV": 7.04, "rms_fermi_velocity_1e5_m_per_s": 9.31, "resistivity_times_mean_free_path_1e-16_ohm_m2": 9.55, "lowest_plasma_frequency_eV": 5.16, "highest_plasma_frequency_eV": 7.82, "resistivity_times_mean_free_path_along_best_axis_1e-16_ohm_m2": 7.73, "resistivity_times_mean_free_path_along_worst_axis_1e-16_ohm_m2": 18.0}, "structure": {"cell": {"a": 4.049, "c": 5.244}, "sites": [["Ni", "1a", 0, 0, 0], ["Pt", "1b", 0, 0, 0.5], ["Sn", "2d", "1/3", "2/3", 0.2315]], "relaxed_in": "r²SCAN", "starting_structure": "a guess, made by putting other elements into another crystal's structure, and relaxing or resizing it with learned potentials"}, "ground_state": {"method": "r²SCAN", "program": "dft", "energy_above_hull_meV_per_atom": 0, "magnetic_order": "none"}, "notes_on_the_results": {"notes": ["The plasma frequency is 7.82 eV in the ab plane and 5.16 along c, with a root mean square of 7.04. On their own k-mesh, these sums have 0.41 states per eV and atom at the Fermi level.", "The resistivity times λ is 7.73 × 10⁻¹⁶ Ω m² in the ab plane and 18.0 along c, with a harmonic mean of 9.55."]}, "run_times": {"this_property": ["r²SCAN single point with band energies, 3 runs (4 atoms, 800 k-points): from 15 s (bands at 320 k-points) to 21 s (bands at 336 k-points) on 4 vCPUs (AMD EPYC), summing to 52 s.", "BoltzTraP2, band interpolation and Boltzmann transport, 2 runs (4 atoms, 4 bands): 8 s (336 irreducible k-points) and 11 s (131 irreducible k-points) on 4 vCPUs (Intel Xeon).", "Together these used 4.7 vCPU-minutes."]}}